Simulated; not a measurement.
{"formula": "AgCoS2", "space_group": "R-3m", "property": "orbital make-up of the electronic states", "method": {"name": "r²SCAN, with Löwdin's projections of the states", "program": "our DFT code", "known_error": "In our tests on 61 crystals, our DFT code and VASP agreed within 0.05 eV on a centre and 1 point on a share nine times in ten, but another choice of orbitals often changes a share by 10 to 60% of itself, and typically moves a centre by 0.1 eV, or by 0.3 for an early metal's d and 0.7 for a metal's p."}, "notes": ["Our DFT code projects the states on free atoms' orbitals, made orthogonal by Löwdin's method, and our own script averages over energy, so counts and shares are approximate.", "A shell's centre is the mean energy of the middle 80% of its filled states, over all its element's atoms, and its marks are the means around their 10% and 90% points. Its count includes its share of the bonds, so a formally empty shell has one too.", "Energies are from the valence-band top, and states are counted down to −12 eV, or −17 for S 3p. A shell may have gaps between its marks, so its centre is a mean and needn't be a level. Weight in a distant band can pull a mark far out, and the centre too.", "The shares of the highest filled and the lowest empty state are means over any states that are degenerate with them. Those within 0.3 eV can differ, since a flatter band nearby can outweigh that state.", "The rest of the states lies in shells that aren't named, such as most elements' outer s, or in no orbital, as between the atoms. Most metals' empty p shells aren't projected on, so their neighbours' counts and shares take in part of that weight.", "The remaining notes are on the crystal's structure and ground state.", "r²SCAN puts Cu's and Ag's filled d levels too high, so such a compound's gap is typically 0.6 to 1.1 eV too narrow, and can close."], "values": {"filled_shells": {"Ag 4d": {"electrons_per_atom": 9.8, "centre_eV": -4.14, "lower_mark_eV": -5.3, "upper_mark_eV": -3.0}, "Co 3d": {"electrons_per_atom": 7.6, "centre_eV": -1.81, "lower_mark_eV": -4.3, "upper_mark_eV": -0.6}, "S 3p": {"electrons_per_atom": 4.6, "centre_eV": -3.83, "lower_mark_eV": -6.4, "upper_mark_eV": -1.0}}, "shares_within_0.3_eV_of_the_valence_band_top_percent": {"S 3p": 69, "Co 3d": 26, "Ag 4d": 2, "the rest": 2}, "shares_within_0.3_eV_of_the_conduction_band_bottom_percent": {"Co 3d": 53, "S 3p": 15, "Ag 4d": 2, "the rest": 29}, "shares_of_the_highest_filled_state_percent": {"S 3p": 90, "Ag 4d": 5, "Co 3d": 3, "the rest": 2}, "shares_of_the_lowest_empty_state_percent": {"Co 3d": 58, "S 3p": 10, "Ag 4d": 3, "the rest": 28}}, "structure": {"cell": {"a": 3.349, "c": 21.201}, "sites": [["Ag", "3a", 0, 0, 0], ["Co", "3b", 0, 0, 0.5], ["S", "6c", 0, 0, 0.1125]], "relaxed_in": "r²SCAN", "starting_structure": "a guess, made by putting other elements into a known structure and scaling its cell"}, "ground_state": {"method": "r²SCAN", "program": "our DFT code", "energy_above_hull_meV_per_atom": 0, "magnetic_order": "none"}, "notes_on_the_results": {"notes": ["The remaining notes are on the crystal's structure and ground state.", "The crystal's relaxation began in space group P2_1/m with 8 atoms in the primitive cell, and ended within 0.03 Å of the higher symmetry of space group R-3m."]}, "run_times": {"this_property": ["Our DFT code, r²SCAN single point with density of states (4 atoms, 10×10×10 k-mesh, 19×19×19 k-mesh for the density of states): 12 s on 16 vCPUs (Intel Xeon)."]}}